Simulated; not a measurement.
{"formula": "Zr4Mn3Ir", "space_group": "P2/m", "property": "plasma frequency and Fermi velocity", "method": {"name": "r²SCAN", "program": "The DFT code and BoltzTraP2 26.3.1", "known_error": "In our tests on 28 metals, its plasma frequencies missed the measured ones by 13% in the median and were mostly too high, most of all in the magnets Fe and FeSn, at 1.7 and 2.6 times the measured."}, "notes": ["BoltzTraP2 interpolated the bands from 1411 irreducible k-points. The sums over the Fermi surface are at 300 K, without spin–orbit coupling. The plasma frequency is Drude's, unscreened. All electrons are taken to have one mean free path λ, which isn't calculated. Correlations that make electrons heavier are left out.", "These are the figures of the magnetic order that is given, and can change much with that order.", "The remaining notes are on the crystal's structure and ground state.", "r²SCAN can give a metal moments that are too large, or that the real one lacks, and can choose the wrong order.", "r²SCAN's large moments on Mn made several metals' volumes over 5% too large in our tests."], "caution": "The crystal's structure or ground state is in some doubt; see the notes after the results.", "structure": {"cell": {"a": 4.874, "b": 3.146, "c": 9.664, "beta": 96.95}, "sites": [["Zr", "1a", 0, 0, 0], ["Zr", "1c", 0, 0, 0.5], ["Zr", "2m", 0.4488, 0, 0.2572], ["Mn", "1e", 0.5, 0.5, 0], ["Mn", "2n", 0.0783, 0.5, 0.7606], ["Ir", "1h", 0.5, 0.5, 0.5]], "relaxed_in": "r²SCAN", "starting_structure": "a guess, made by putting other elements into a known structure and scaling its cell"}, "values": {"plasma_frequency_eV": 2.19, "rms_fermi_velocity_1e5_m_per_s": 2.14, "resistivity_times_mean_free_path_1e-16_ohm_m2": 23.8, "lowest_plasma_frequency_eV": 1.76, "highest_plasma_frequency_eV": 2.56, "resistivity_times_mean_free_path_along_best_axis_1e-16_ohm_m2": 18.3, "resistivity_times_mean_free_path_along_worst_axis_1e-16_ohm_m2": 33.5}, "ground_state": {"method": "r²SCAN", "program": "dft", "energy_above_hull_meV_per_atom": 126, "magnetic_order": "antiferromagnetic"}, "notes_on_the_results": {"notes": ["The plasma frequency is 2.56 eV along b, 2.18 at 18° from a and 1.76 at 18° from the normal to the ab plane, with a root mean square of 2.19. On their own k-mesh, these sums have 0.74 states per eV and atom at the Fermi level.", "The resistivity times λ is 18.3 × 10⁻¹⁶ Ω m² along b, 23.9 at 17° from a and 33.5 at 17° from the normal to the ab plane, with a harmonic mean of 23.8.", "The remaining notes are on the crystal's structure and ground state.", "The crystal's relaxation began in space group Pmmm with 8 atoms in the primitive cell, and didn't keep that symmetry.", "Against the structure on which the magnetic orders were first compared, the lowest one's relaxation strains the crystal by up to 8.2% and shifts atoms by up to 0.38 Å."]}, "run_times": {"this_property": ["r²SCAN single point with band energies, 11 runs (16 atoms, 300 k-points, spin-polarised): from 48 s (bands at 78 k-points) to 1.8 min (bands at 320 k-points) on 16 vCPUs (AMD EPYC), summing to 15 min.", "BoltzTraP2, band interpolation and Boltzmann transport, 4 runs (16 atoms, 24 bands): from 6 s (78 irreducible k-points) to 16 s (1,411 irreducible k-points) on 4 vCPUs (AMD EPYC), summing to 35 s.", "Together these used 4.0 vCPU-hours."]}}